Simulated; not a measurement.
{"formula": "Rb2ZrSeS2", "space_group": "Cmcm", "property": "effective masses", "method": {"name": "r²SCAN+rVV10 without spin–orbit coupling or phonons, as the bare bands' conductivity masses, averaged over each edge's carriers at 300 K", "program": "The DFT code and BoltzTraP2 26.3.1", "known_error": "In our tests against HSE06 with spin–orbit coupling, r²SCAN's mean masses were 8% off for the electrons of 12 semiconductors and 13% off for the holes of nine, which were mostly too light."}, "notes": ["A carrier's mass is the harmonic mean over directions.", "The distance to the next band is the least at one k-point, among the states within 0.1 eV of the edge.", "Coordinates of k are in the reciprocal axes of the conventional cell.", "The remaining notes are on the crystal's structure and ground state.", "The gap in r²SCAN+rVV10 is typically 20 to 30% too narrow, by our tests."], "structure": {"cell": {"a": 12.11, "b": 9.077, "c": 6.818}, "sites": [["Rb", "8g", 0.1601, 0.1713, 0.25], ["Zr", "4c", 0, 0.5812, 0.25], ["Se", "4c", 0, 0.8547, 0.25], ["S", "8e", 0.3586, 0, 0]], "relaxed_in": "r²SCAN+rVV10", "starting_structure": "a guess, made by putting other elements into another crystal's structure, and relaxing or resizing it with learned potentials"}, "values": {"electron_mass_mₑ": 0.81, "electron_masses_by_direction_mₑ": {"along c": 0.32, "along a": 2.6, "along b": 6.5}, "electron_density_of_states_mass_mₑ": 1.4, "effective_density_of_conduction_states_at_300_K_per_cm3": 4.3e+19, "conduction_bottom_at": "zone-boundary point k = (1, 0, 0)", "distance_to_the_next_conduction_band_eV": 0.98, "hole_mass_mₑ": 0.92, "hole_masses_by_direction_mₑ": {"along c": 0.59, "along b": 0.69, "along a": 12}, "hole_density_of_states_mass_mₑ": 1.5, "effective_density_of_valence_states_at_300_K_per_cm3": 4.4e+19, "valence_top_at": "zone-boundary point k = (1, 0, 0)", "distance_to_the_next_valence_band_eV": 0.28}, "ground_state": {"method": "r²SCAN+rVV10", "program": "dft", "energy_above_hull_meV_per_atom": 0, "magnetic_order": "none"}, "notes_on_the_results": {"notes": ["The remaining notes are on the crystal's structure and ground state.", "The crystal's relaxation began in space group C2/c with 12 atoms in the primitive cell, and ended within 0.03 Å of the higher symmetry of space group Cmcm."]}, "run_times": {"this_property": ["r²SCAN+rVV10 single point with band energies, 5 runs (12 atoms, 36 k-points): from 8 s (bands at 133 k-points) to 26 s (bands at 320 k-points) on 16 vCPUs, summing to 82 s.", "BoltzTraP2, band interpolation and Boltzmann transport (12 atoms, 5 bands, 387 irreducible k-points): 5 s on 4 vCPUs (AMD EPYC).", "Together these used 22 vCPU-minutes."]}}